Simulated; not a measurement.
{"subject": "Diffusion of B along the coincidence interface of W(110) with N-terminated TiN(111)", "series": ["Solutes and the host's own atoms diffusing along the coincidence interface of W(110) with N-terminated TiN(111), in which the moving element changes", "Diffusion of B along interfaces of W (bcc), in which the liner or cap changes"], "method": "Plane-wave PAW r²SCAN, at a cutoff of 510 eV, with no spin–orbit coupling, zero-point energy, tunnelling or entropy. The periodic cell has 174 sites and one defect, 7.8 Å from its images. Its size is fixed, as are the atoms at its second interface, 12.5 Å away through the W and 8.9 Å on the other side. The perfect crystal's cell has 128 sites, and meshes that are about as dense. A learned potential proposed the defect's forms and the hops between them, some of several atoms at once, from 4.5 Å into the W, where heights are negative, to 1.0 Å beyond the interface. The guest wasn't tried on the sites of the TiN or inside that, where it may lie lower. An optimiser of ours then relaxed on r²SCAN's forces the forms that might be lowest, and the forms and saddles of the lowest routes, aiming at 0.03 eV/Å, on 4 k-points and with a Gaussian smearing of 0.25 eV. Those runs had no spin. For some lesser hop it found only a path that stays under the route's top, and no saddle. Hops in which atoms pass from site to site in a ring round the cell were left out. Each relaxed hop was traced from end to end, in steps that move no atom by more than about 1 Å, so a short one may have no points but its ends and its top. No frequencies were calculated. Each energy is a single point on 28 k-points, with a search for lower electronic states, extrapolated from a smearing of 0.15 eV. There the program solves a few k-points and interpolates to the rest, and the search's trials take a coarser mesh. The other methods are such single points on r²SCAN's deciding structures, on 28 k-points, scaled to their own volume of W: PBEsol (480 eV, lengths × 0.9952) and RPBE (480 eV, lengths × 1.0091). Lengths, charges and moments are r²SCAN's. A route is a chain of hops that carries B on without end, at least partly along the named direction, and its migration barrier is its highest point over that defect's lowest form. Each activation energy counts from the lowest state in its own cell, so where the interface binds the mover it can have a higher one than the crystal and still carry more. An activation energy adds the cost of forming that defect from the lowest state of B in the same cell, with the host's atoms taken from or given to the perfect crystal. B was made to travel only as an interstitial.", "known_errors": "In random cases without a gap, a second search, twice as hard and on another potential, changed the easiest direction's value by 0.03 eV on average (2% of the mean value), and by over 0.1 eV in 4 of 32, and the other direction's by 0.02 eV on average (1% of the mean value), and by over 0.1 eV in 3 of 32. In tests, mostly of metals' grain boundaries, a new search in a cell of about twice the area changed the easiest direction's value by 0.15 eV on average (8% of the mean value), and by over 0.1 eV in 7 of 12, and the other direction's by 0.13 eV on average (6% of the mean value), and by over 0.1 eV in 3 of 11. One ordered boundary or interface at 0 K isn't a real one, which is more disordered and has many routes.", "lab_check": "This sort missed its lab check, of activation energies along wires' interfaces. Differences between liners or caps were off by 0.39 eV, or 128% of their measured size. Real liners and caps are often amorphous, and ours are crystals.", "clean_interface": {"method": "r²SCAN", "surface_cells_of_wire_and_partner": [14, 13], "angle_between_their_shortest_lattice_vectors_deg": 0.8, "wire_strain_percent": 0, "partner_principal_strains_percent": [0.8, -2.2], "wire_thickness_A": 12.5, "partner_thickness_A": 8.9, "wire_atoms_in_a_full_layer": 14, "wire_atoms_added_at_the_interface": -1, "wires_outer_layers": [{"atoms": 13, "spacing_from_the_partners_first_layer_A": 1.28}], "pairs_across_the_interface": {"W-N": {"shortest_A": 2.06, "within_2.8_A": {"pairs_per_nm2": 39.2, "mean_A": 2.14}}, "W-Ti": {"shortest_A": 2.92, "within_3.86_A": {"pairs_per_nm2": 39.2, "mean_A": 3.08}}}, "work_of_separation_J_m2": 4.9, "parted_face": "The faces keep the interface's own arrangement or number of atoms, so they aren't both perfect.", "work_of_adhesion_against_a_perfect_face_J_m2": 4.57, "work_of_parting_one_layer_within_the_wire_J_m2": 6.65, "found_by": "learned potentials' searches over translations and the number of the wire's atoms, with the lowest forms relaxed in r²SCAN. The orientation and termination were chosen, and the interface was kept sharp."}, "in_the_perfect_crystal": [{"defect": "B on a site", "searched": {"PET-MAD": {"starts": 5, "forms": 1}, "r²SCAN": {"forms": 1}}, "forms": [{"form": "A", "B": {"neighbours_A": {"W": [2.35, 2.35, 2.35, 2.35, 2.43]}, "next_atom_beyond_those_A": 3.24, "Voronoi_volume_A3": 14.9, "from_the_nearest_W_site_A": 0.78, "Bader_charge_e": -0.78}, "over_the_lowest_form_eV": {"r²SCAN": 0.0}}], "lowest_form_over_the_lowest_state_of_B_here_eV": {"r²SCAN": 0.6, "PBEsol": 0.4, "RPBE": 0.55}}, {"defect": "B as an interstitial", "searched": {"PET-MAD": {"starts": 18, "forms": 1, "paths": 9}, "r²SCAN": {"forms": 1, "paths": 1}}, "forms": [{"form": "A", "B": {"neighbours_A": {"W": [1.97, 1.97, 2.21, 2.21, 2.21, 2.21]}, "next_atom_beyond_those_A": 3.55, "Voronoi_volume_A3": 9.6, "Bader_charge_e": -1.27}, "over_the_lowest_form_eV": {"r²SCAN": 0.0}}], "lowest_form_over_the_lowest_state_of_B_here_eV": {"r²SCAN": 0.0, "PBEsol": 0.0, "RPBE": 0.0}, "main_hops": [{"hop": 1, "between_forms": ["A", "A"], "atoms_that_move_A": [["B", 1.58]], "B_at_the_top": {"neighbours_A": {"W": [2.03, 2.03, 2.03, 2.03]}, "next_atom_beyond_those_A": 2.79, "Voronoi_volume_A3": 10.5, "Bader_charge_e": -0.98}, "top_over_its_two_ends_eV": {"r²SCAN": [1.7, 1.7]}, "top_over_the_lowest_form_eV": {"r²SCAN": 1.7}}], "lowest_route_in_any_direction": {"hops_in_a_repeat": 2, "repeat_A": 3.17, "highest_hop": 1, "migration_barrier_eV": {"r²SCAN": 1.7, "PBEsol": 1.6, "RPBE": 1.57}}}], "at_the_interface": [{"defect": "B on a site", "searched": {"PET-MAD": {"starts": 43, "forms": 28}, "r²SCAN": {"forms": 3}}, "forms": [{"form": "A", "B": {"height_A": -1.61, "neighbours_A": {"W": [2.11, 2.15, 2.28, 2.41, 2.49, 2.62, 2.65], "N": [2.56]}, "next_atom_beyond_those_A": 3.04, "Voronoi_volume_A3": 12.5, "from_the_nearest_W_site_A": 1.68, "Bader_charge_e": -0.9}, "over_the_lowest_form_eV": {"r²SCAN": 0.0}}, {"form": "B", "B": {"height_A": -1.6, "neighbours_A": {"W": [2.17, 2.17, 2.3, 2.51, 2.53, 2.56], "N": [2.6]}, "next_atom_beyond_those_A": 2.87, "Voronoi_volume_A3": 13.0, "from_the_nearest_W_site_A": 1.22, "Bader_charge_e": -0.86}, "over_the_lowest_form_eV": {"r²SCAN": 0.15}}], "lowest_form_over_the_lowest_state_of_B_here_eV": {"r²SCAN": 0.38, "PBEsol": 0.7, "RPBE": 0.34}}, {"defect": "B as an interstitial", "searched": {"PET-MAD": {"starts": 224, "forms": 120, "paths": 646}, "r²SCAN": {"forms": 28, "paths": 22, "further_tops_looked_at": 8}}, "forms": [{"form": "A", "B": {"height_A": -1.73, "neighbours_A": {"W": [2.09, 2.09, 2.11, 2.13, 2.18, 2.2]}, "next_atom_beyond_those_A": 2.82, "Voronoi_volume_A3": 9.7, "Bader_charge_e": -1.33}, "over_the_lowest_form_eV": {"r²SCAN": 0.0}}, {"form": "B", "B": {"height_A": -1.73, "neighbours_A": {"W": [2.08, 2.09, 2.12, 2.16, 2.2, 2.22]}, "next_atom_beyond_those_A": 2.78, "Voronoi_volume_A3": 9.8, "Bader_charge_e": -1.3}, "over_the_lowest_form_eV": {"r²SCAN": 0.09}}, {"form": "C", "B": {"height_A": -1.74, "neighbours_A": {"W": [2.04, 2.08, 2.14, 2.16, 2.17, 2.19]}, "next_atom_beyond_those_A": 2.88, "Voronoi_volume_A3": 9.6, "Bader_charge_e": -1.33}, "over_the_lowest_form_eV": {"r²SCAN": 0.33}}, {"form": "D", "B": {"height_A": -1.75, "neighbours_A": {"W": [2.03, 2.06, 2.15, 2.17, 2.18, 2.2]}, "next_atom_beyond_those_A": 2.85, "Voronoi_volume_A3": 9.6, "Bader_charge_e": -1.33}, "over_the_lowest_form_eV": {"r²SCAN": 0.67}}, {"form": "E", "B": {"height_A": -1.76, "neighbours_A": {"W": [2.01, 2.04, 2.17, 2.18, 2.21, 2.21]}, "next_atom_beyond_those_A": 2.82, "Voronoi_volume_A3": 9.7, "Bader_charge_e": -1.32}, "over_the_lowest_form_eV": {"r²SCAN": 1.08}}, {"form": "F", "B": {"height_A": -1.77, "neighbours_A": {"W": [2.01, 2.02, 2.18, 2.18, 2.24, 2.27], "N": [2.52]}, "next_atom_beyond_those_A": 3.49, "Voronoi_volume_A3": 9.7, "Bader_charge_e": -1.18}, "over_the_lowest_form_eV": {"r²SCAN": 1.33}}, {"form": "G", "B": {"height_A": -1.76, "neighbours_A": {"W": [1.99, 2.02, 2.19, 2.2, 2.22, 2.23]}, "next_atom_beyond_those_A": 2.78, "Voronoi_volume_A3": 9.8, "Bader_charge_e": -1.29}, "over_the_lowest_form_eV": {"r²SCAN": 1.56}}, {"form": "H", "B": {"height_A": -1.77, "neighbours_A": {"W": [1.99, 2.0, 2.21, 2.21, 2.25, 2.27], "N": [2.55]}, "next_atom_beyond_those_A": 3.48, "Voronoi_volume_A3": 9.8, "Bader_charge_e": -1.17}, "over_the_lowest_form_eV": {"r²SCAN": 1.62}}, {"form": "I", "B": {"height_A": -1.76, "neighbours_A": {"W": [1.97, 1.98, 2.24, 2.24, 2.26, 2.27], "N": [2.57]}, "next_atom_beyond_those_A": 3.44, "Voronoi_volume_A3": 9.9, "Bader_charge_e": -1.14}, "over_the_lowest_form_eV": {"r²SCAN": 1.88}}, {"form": "J", "B": {"height_A": -1.76, "neighbours_A": {"W": [1.96, 1.97]}, "next_atom_beyond_those_A": 2.27, "Voronoi_volume_A3": 10.0, "Bader_charge_e": -1.11}, "over_the_lowest_form_eV": {"r²SCAN": 2.15}}], "lowest_form_over_the_lowest_state_of_B_here_eV": {"r²SCAN": 0.0, "PBEsol": 0.0, "RPBE": 0.0}, "main_hops": [{"hop": 1, "between_forms": ["F", "G"], "atoms_that_move_A": [["B", 1.52]], "B_at_the_top": {"height_A": -1.66, "neighbours_A": {"W": [2.03, 2.07, 2.08, 2.16, 2.36]}, "next_atom_beyond_those_A": 2.58, "Voronoi_volume_A3": 10.5, "Bader_charge_e": -0.94}, "top_over_its_two_ends_eV": {"r²SCAN": [1.43, 1.2]}, "top_over_the_lowest_form_eV": {"r²SCAN": 2.76}}, {"hop": 2, "between_forms": ["H", "E"], "atoms_that_move_A": [["B", 1.53]], "B_at_the_top": {"height_A": -1.71, "neighbours_A": {"W": [2.05, 2.07, 2.08, 2.11]}, "next_atom_beyond_those_A": 2.59, "Voronoi_volume_A3": 10.6, "Bader_charge_e": -0.95}, "top_over_its_two_ends_eV": {"r²SCAN": [1.21, 1.75]}, "top_over_the_lowest_form_eV": {"r²SCAN": 2.83}}, {"hop": 3, "between_forms": ["D", "I"], "atoms_that_move_A": [["B", 1.54]], "B_at_the_top": {"height_A": -1.74, "neighbours_A": {"W": [2.02, 2.03, 2.09, 2.13]}, "next_atom_beyond_those_A": 2.62, "Voronoi_volume_A3": 10.6, "Bader_charge_e": -0.96}, "top_over_its_two_ends_eV": {"r²SCAN": [2.19, 0.98]}, "top_over_the_lowest_form_eV": {"r²SCAN": 2.86}}, {"hop": 4, "between_forms": ["C", "J"], "atoms_that_move_A": [["B", 1.55]], "B_at_the_top": {"height_A": -1.7, "neighbours_A": {"W": [2.01, 2.01, 2.14, 2.16]}, "next_atom_beyond_those_A": 2.47, "Voronoi_volume_A3": 10.6, "Bader_charge_e": -0.96}, "top_over_its_two_ends_eV": {"r²SCAN": [2.57, 0.75]}, "top_over_the_lowest_form_eV": {"r²SCAN": 2.9}}], "lowest_route_along_[-111]": {"hops_in_a_repeat": 18, "repeat_A": {"[-111]": 3.66, "[1-12]": 28.46}, "highest_hop": 4, "migration_barrier_eV": {"r²SCAN": 2.9, "PBEsol": 2.73, "RPBE": 2.66}}, "lowest_route_along_[1-12]": {"hops_in_a_repeat": 18, "repeat_A": {"[-111]": 3.66, "[1-12]": 28.46}, "highest_hop": 4, "migration_barrier_eV": {"r²SCAN": 2.9, "PBEsol": 2.73, "RPBE": 2.66}}}], "result": {"in the perfect crystal": {"carried_in_r²SCAN_by": "B as an interstitial", "activation_energy_eV": {"r²SCAN": 1.7, "PBEsol": 1.6, "RPBE": 1.57}}, "along [-111]": {"carried_in_r²SCAN_by": "B as an interstitial", "activation_energy_eV": {"r²SCAN": 2.9, "PBEsol": 2.73, "RPBE": 2.66}}, "along [1-12]": {"carried_in_r²SCAN_by": "B as an interstitial", "activation_energy_eV": {"r²SCAN": 2.9, "PBEsol": 2.73, "RPBE": 2.66}}, "segregation_energy_eV_negative_if_bound": {"r²SCAN": -2.08, "PBEsol": -1.93, "RPBE": -1.84}, "easiest_top_over_the_lowest_state_in_the_perfect_crystal_eV": {"r²SCAN": 0.81, "PBEsol": 0.8, "RPBE": 0.83}, "easiest_direction_less_the_perfect_crystal_eV": {"r²SCAN": 1.2, "PBEsol": 1.13, "RPBE": 1.1}, "agreement": "The methods agree on the sign. In r²SCAN, PBEsol and RPBE the activation energy is higher along the interface. They span 0.10 eV, or 8% of the largest.", "with_the_segregation_energy_counted": {"about": "That difference plus the segregation energy is the change in the activation energy of the flux of B, while it's dilute and in equilibrium with the perfect crystal. A strongly bound one soon fills its sites, and then gains less.", "easiest_direction_less_the_perfect_crystal_eV": {"r²SCAN": -0.88, "PBEsol": -0.8, "RPBE": -0.74}, "agreement": "The methods agree on the sign. In r²SCAN, PBEsol and RPBE that flux has a lower activation energy along the interface. They span 0.14 eV, or 16% of the largest."}, "log10_rates": {"about": "The common logarithm of (kT/h) exp(−E/kT), per second, with that activation energy as E. The prefactor is assumed, and entropies and correlation are left out, so it may be off by a few powers of ten.", "at_100_C": {"easiest direction": {"r²SCAN": -26.3, "PBEsol": -24.0, "RPBE": -23.0, "spread": 3.3}, "perfect crystal": {"r²SCAN": -10.1, "PBEsol": -8.7, "RPBE": -8.3, "spread": 1.8}}, "at_400_C": {"easiest direction": {"r²SCAN": -8.6, "PBEsol": -7.3, "RPBE": -6.8, "spread": 1.8}, "perfect crystal": {"r²SCAN": 0.4, "PBEsol": 1.2, "RPBE": 1.4, "spread": 1.0}}}}, "structures": {"of": "B as an interstitial, at the interface, relaxed in r²SCAN", "cell_A": [[7.3182, 2.5874, 0.0], [-1.8296, 12.9369, 0.0], [-1.0014, -1.0254, 21.429]], "interface_at_z_A": 10.71, "symbols": "W W W W W W W W W W W W W W Ti Ti Ti Ti Ti Ti Ti Ti Ti Ti Ti Ti Ti N N N N N N N N N N N N N W W W W W W W W W W W W W W W W W W W W W W W W W W W W W W W W W W W W W W W W W W W W W W W W W W W W W W W W W W W W W W W W W W W W W N N N N N N N N N N N N N Ti Ti Ti Ti Ti Ti Ti Ti Ti Ti Ti Ti Ti N N N N N N N N N N N N N Ti Ti Ti Ti Ti Ti Ti Ti Ti Ti Ti Ti Ti N N N N N N N N N N N N N B", "lowest_form_A": [[0.14, 1.27, 20.3], [2.03, 3.8, 20.24], [0.93, 6.33, 20.18], [-0.01, 8.99, 20.29], [-0.68, 11.68, 20.14], [4.75, 3.86, 20.36], [3.75, 6.35, 20.19], [2.67, 8.92, 20.18], [1.97, 11.6, 20.2], [2.92, 1.26, 20.31], [-0.76, 3.79, 20.21], [-1.88, 6.33, 20.17], [4.62, 11.54, 20.3], [3.88, 14.3, 20.14], [2.37, 3.55, 17.48], [4.05, 0.95, 17.67], [-0.59, 3.53, 17.45], [1.04, 0.9, 17.59], [0.82, 11.27, 17.5], [2.34, 8.73, 17.38], [5.38, 3.43, 17.73], [-2.15, 11.24, 17.52], [-0.59, 8.7, 17.43], [0.89, 6.17, 17.42], [3.78, 11.28, 17.46], [5.28, 8.75, 17.4], [3.82, 6.14, 17.43], [0.68, 2.84, 18.88], [0.8, 12.8, 18.81], [5.16, 5.41, 18.86], [-0.23, -0.15, 18.84], [-0.63, 10.28, 18.65], [0.98, 7.9, 18.76], [3.52, 2.85, 18.96], [3.75, 12.8, 18.76], [-2.06, 7.8, 18.64], [-0.55, 5.39, 18.8], [2.31, 10.33, 18.61], [3.89, 7.94, 18.78], [2.3, 5.41, 18.82], [0.2, 1.02, 1.09], [2.03, 3.61, 1.08], [1.06, 6.17, 1.03], [0.14, 8.74, 1.01], [-0.77, 11.38, 0.99], [4.78, 3.6, 1.11], [3.82, 6.18, 1.05], [2.88, 8.74, 1.02], [1.98, 11.36, 0.99], [2.93, 1.01, 1.07], [6.59, 6.2, 1.1], [5.62, 8.75, 1.02], [4.71, 11.34, 0.99], [3.83, 13.96, 1.03], [2.92, 12.65, 3.28], [6.59, 2.31, 3.29], [5.66, 4.91, 3.31], [4.71, 7.49, 3.29], [3.8, 10.07, 3.27], [0.19, 12.65, 3.28], [1.09, 2.32, 3.31], [0.15, 4.9, 3.29], [-0.78, 7.48, 3.27], [5.65, 12.66, 3.26], [3.84, 2.31, 3.3], [2.9, 4.91, 3.3], [1.96, 7.48, 3.28], [1.06, 10.07, 3.26], [2.0, 11.37, 5.51], [3.85, 13.96, 5.52], [4.76, 3.63, 5.5], [3.8, 6.2, 5.52], [2.89, 8.77, 5.5], [-0.73, 11.37, 5.5], [0.19, 1.02, 5.51], [-0.77, 3.63, 5.51], [5.63, 8.78, 5.51], [4.74, 11.36, 5.52], [2.94, 1.02, 5.52], [2.0, 3.62, 5.51], [1.06, 6.2, 5.52], [0.15, 8.77, 5.5], [1.07, 10.04, 7.72], [3.01, 12.66, 7.79], [3.93, 2.36, 7.75], [2.92, 4.91, 7.77], [1.93, 7.46, 7.78], [-1.63, 10.08, 7.76], [6.68, 2.36, 7.76], [5.67, 4.91, 7.78], [4.69, 7.46, 7.78], [3.78, 10.04, 7.74], [0.29, 12.71, 7.8], [1.02, 2.43, 7.69], [0.13, 4.92, 7.78], [-0.82, 7.46, 7.77], [2.57, 8.73, 10.04], [3.88, 11.23, 10.12], [2.22, 13.74, 10.14], [2.34, 3.51, 10.04], [1.04, 6.08, 10.03], [-0.41, 8.72, 10.08], [5.09, 13.82, 10.12], [5.27, 3.45, 10.08], [3.91, 6.07, 10.05], [0.81, 11.21, 10.11], [0.77, 0.88, 10.08], [-0.55, 3.46, 10.04], [5.48, 8.7, 10.01], [3.69, 12.99, 11.45], [5.37, 10.44, 11.32], [0.63, 13.02, 11.38], [2.33, 10.47, 11.33], [3.96, 7.83, 11.31], [5.35, 5.19, 11.38], [-0.7, 10.47, 11.36], [1.02, 7.84, 11.3], [2.44, 5.21, 11.38], [3.85, 2.62, 11.39], [-0.46, 5.22, 11.34], [0.93, 2.62, 11.37], [-0.54, 0.03, 11.45], [5.44, 1.79, 12.71], [5.19, 12.18, 12.63], [2.49, 1.76, 12.69], [2.21, 12.16, 12.66], [3.8, 9.58, 12.57], [5.34, 6.94, 12.63], [-0.74, 12.15, 12.69], [0.84, 9.59, 12.58], [2.42, 6.96, 12.59], [3.9, 4.34, 12.68], [-0.55, 6.98, 12.58], [0.95, 4.35, 12.66], [-0.46, 1.76, 12.7], [2.15, 13.86, 13.87], [3.75, 11.28, 13.8], [1.02, 0.92, 13.88], [0.78, 11.29, 13.82], [2.35, 8.69, 13.76], [3.87, 6.08, 13.81], [-2.19, 11.28, 13.86], [-0.6, 8.7, 13.77], [0.93, 6.1, 13.78], [2.44, 3.5, 13.86], [5.3, 8.69, 13.76], [-0.51, 3.5, 13.84], [5.38, 3.49, 13.88], [3.93, 2.63, 15.16], [3.67, 12.99, 15.08], [0.97, 2.64, 15.09], [0.71, 13.01, 15.1], [2.3, 10.4, 15.0], [3.84, 7.81, 15.03], [-0.44, 0.06, 15.14], [-0.66, 10.4, 15.04], [0.89, 7.82, 15.02], [2.39, 5.24, 15.06], [5.27, 10.4, 15.02], [-0.54, 5.23, 15.06], [5.34, 5.22, 15.08], [2.48, 1.77, 16.4], [2.24, 12.15, 16.31], [-0.49, 1.76, 16.4], [-0.72, 12.13, 16.33], [0.85, 9.56, 16.22], [2.37, 6.98, 16.23], [5.45, 1.77, 16.39], [-2.11, 9.54, 16.25], [-0.57, 6.98, 16.22], [0.91, 4.39, 16.3], [3.8, 9.56, 16.21], [5.3, 6.98, 16.26], [3.9, 4.36, 16.36], [2.43, 1.58, 8.98]], "top_of_the_easiest_route_A": [[0.14, 1.27, 20.3], [2.03, 3.8, 20.24], [0.93, 6.33, 20.18], [-0.01, 8.99, 20.29], [-0.68, 11.68, 20.14], [4.75, 3.86, 20.36], [3.75, 6.35, 20.19], [2.67, 8.92, 20.18], [1.97, 11.6, 20.2], [2.92, 1.26, 20.31], [-0.76, 3.79, 20.21], [-1.88, 6.33, 20.17], [4.62, 11.54, 20.3], [3.88, 14.3, 20.14], [2.37, 3.55, 17.48], [4.05, 0.95, 17.67], [-0.59, 3.53, 17.45], [1.04, 0.9, 17.59], [0.82, 11.27, 17.5], [2.34, 8.73, 17.38], [5.38, 3.43, 17.73], [-2.15, 11.24, 17.52], [-0.59, 8.7, 17.43], [0.89, 6.17, 17.42], [3.78, 11.28, 17.46], [5.28, 8.75, 17.4], [3.82, 6.14, 17.43], [0.68, 2.84, 18.88], [0.8, 12.8, 18.81], [5.16, 5.41, 18.86], [-0.23, -0.15, 18.84], [-0.63, 10.28, 18.65], [0.98, 7.9, 18.76], [3.52, 2.85, 18.96], [3.75, 12.8, 18.76], [-2.06, 7.8, 18.64], [-0.55, 5.39, 18.8], [2.31, 10.33, 18.61], [3.89, 7.94, 18.78], [2.3, 5.41, 18.82], [0.2, 1.0, 1.08], [2.03, 3.6, 1.07], [1.06, 6.16, 1.03], [0.14, 8.72, 1.01], [-0.77, 11.37, 0.99], [4.78, 3.59, 1.1], [3.81, 6.17, 1.05], [2.88, 8.72, 1.02], [1.98, 11.34, 0.98], [2.93, 1.0, 1.06], [6.59, 6.19, 1.09], [5.62, 8.74, 1.02], [4.72, 11.32, 0.99], [3.83, 13.95, 1.02], [2.92, 12.62, 3.26], [6.58, 2.28, 3.27], [5.65, 4.88, 3.3], [4.71, 7.46, 3.3], [3.79, 10.04, 3.26], [0.19, 12.62, 3.26], [1.1, 2.29, 3.28], [0.14, 4.88, 3.29], [-0.79, 7.46, 3.27], [5.65, 12.62, 3.25], [3.84, 2.29, 3.29], [2.91, 4.89, 3.29], [1.96, 7.46, 3.28], [1.06, 10.04, 3.25], [2.0, 11.33, 5.5], [3.84, 13.92, 5.49], [4.76, 3.6, 5.53], [3.8, 6.17, 5.54], [2.87, 8.74, 5.51], [-0.74, 11.33, 5.48], [0.18, 0.97, 5.44], [-0.76, 3.58, 5.51], [5.61, 8.75, 5.51], [4.72, 11.33, 5.51], [2.96, 0.96, 5.48], [2.02, 3.61, 5.46], [1.05, 6.17, 5.51], [0.14, 8.74, 5.5], [1.02, 10.02, 7.74], [2.95, 12.65, 7.76], [3.96, 2.31, 7.76], [2.9, 4.83, 7.82], [1.9, 7.41, 7.79], [-1.68, 10.06, 7.73], [6.68, 2.34, 7.73], [5.74, 4.89, 7.81], [4.66, 7.43, 7.8], [3.72, 10.01, 7.75], [0.25, 12.6, 7.77], [1.3, 2.17, 7.48], [0.03, 4.92, 7.71], [-0.86, 7.46, 7.78], [2.55, 8.7, 10.01], [3.91, 11.3, 10.09], [2.09, 13.81, 10.11], [2.55, 3.48, 10.21], [1.01, 6.06, 10.04], [-0.4, 8.76, 10.07], [5.09, 13.85, 10.1], [5.33, 3.4, 10.07], [3.89, 6.04, 10.07], [0.87, 11.26, 10.14], [0.85, 1.12, 10.03], [-0.76, 3.63, 10.29], [5.44, 8.74, 10.02], [3.64, 13.06, 11.37], [5.37, 10.46, 11.31], [0.6, 13.09, 11.36], [2.37, 10.46, 11.31], [3.92, 7.84, 11.34], [5.28, 5.12, 11.46], [-0.68, 10.52, 11.33], [1.02, 7.84, 11.28], [2.43, 5.22, 11.41], [3.96, 2.57, 11.46], [-0.48, 5.33, 11.41], [0.95, 2.66, 11.5], [-0.44, 0.09, 11.37], [5.45, 1.81, 12.71], [5.21, 12.19, 12.6], [2.49, 1.77, 12.73], [2.23, 12.18, 12.63], [3.79, 9.61, 12.58], [5.32, 6.96, 12.66], [-0.73, 12.19, 12.65], [0.84, 9.62, 12.57], [2.4, 6.97, 12.61], [3.89, 4.34, 12.72], [-0.55, 7.0, 12.6], [0.95, 4.34, 12.69], [-0.46, 1.76, 12.72], [2.17, 13.87, 13.88], [3.76, 11.31, 13.78], [1.03, 0.92, 13.9], [0.79, 11.31, 13.81], [2.35, 8.71, 13.76], [3.86, 6.09, 13.84], [-2.18, 11.3, 13.84], [-0.6, 8.72, 13.77], [0.92, 6.11, 13.8], [2.44, 3.5, 13.89], [5.29, 8.71, 13.78], [-0.52, 3.5, 13.87], [5.39, 3.5, 13.91], [3.94, 2.64, 15.18], [3.67, 12.99, 15.06], [0.97, 2.65, 15.1], [0.72, 13.01, 15.11], [2.3, 10.41, 15.0], [3.83, 7.83, 15.05], [-0.42, 0.06, 15.16], [-0.66, 10.42, 15.02], [0.89, 7.84, 15.02], [2.38, 5.25, 15.08], [5.26, 10.43, 15.02], [-0.55, 5.25, 15.08], [5.34, 5.22, 15.1], [2.49, 1.77, 16.4], [2.25, 12.15, 16.3], [-0.49, 1.76, 16.41], [-0.71, 12.13, 16.33], [0.85, 9.57, 16.22], [2.36, 6.99, 16.24], [5.46, 1.77, 16.39], [-2.11, 9.55, 16.25], [-0.58, 7.0, 16.22], [0.91, 4.39, 16.31], [3.8, 9.58, 16.21], [5.29, 6.98, 16.27], [3.89, 4.36, 16.38], [0.78, 3.37, 9.01]]}, "run_times": ["search for forms and paths on the learned potential PET-MAD, 19 runs (128 to 175 atoms): 1 to 1,948 s each on 8 vCPUs (AMD EPYC, AMD EPYC 9755, Intel Xeon).", "search for forms and paths on the learned potential PET-MAD, 2 runs (174 to 175 atoms): 27 to 9,030 s each on 16 vCPUs (AMD EPYC, AMD EPYC 9755).", "force constants on the learned potential PET-MAD, from which DFT's optimiser starts, 15 runs (174 to 175 atoms): 43 to 314 s each on 8 vCPUs (AMD EPYC, AMD EPYC 9755, Intel Xeon).", "r²SCAN relaxations of forms, paths and saddles in the DFT code, 16 runs (174 to 175 atoms): 24 to 390 s each on one H100.", "r²SCAN single point, with a search for lower electronic states, in the DFT code, 19 runs (128 to 175 atoms): 35 to 68 s each on one H100.", "PBEsol stresses of the perfect crystal, for its lattice, in the DFT code (1 atoms): 4 s on 16 vCPUs (AMD EPYC).", "PBEsol single point, with a search for lower electronic states, in the DFT code, 8 runs (128 to 175 atoms): 16 to 30 s each on one H100.", "RPBE stresses of the perfect crystal, for its lattice, in the DFT code (1 atoms): 5 s on 16 vCPUs (AMD EPYC).", "RPBE single point, with a search for lower electronic states, in the DFT code, 8 runs (128 to 175 atoms): 18 to 37 s each on one H100.", "r²SCAN single point, with a search for lower electronic states, in the DFT code, 2 runs (128 to 174 atoms): 710 to 3,331 s each on 16 vCPUs (Intel Xeon).", "PBEsol single point, with a search for lower electronic states, in the DFT code, 2 runs (128 to 174 atoms): 151 to 783 s each on 16 vCPUs (AMD EPYC 9755, Intel Xeon).", "RPBE single point, with a search for lower electronic states, in the DFT code, 2 runs (128 to 174 atoms): 161 to 535 s each on 16 vCPUs (Intel Xeon).", "r²SCAN relaxations of forms, paths and saddles in the DFT code, 3 runs (128 to 129 atoms): 560 to 1,100 s each on 8 vCPUs (Intel Xeon)."]}